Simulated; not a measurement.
{"formula": "BaAgIn2Pb", "space_group": "I4mm", "property": "Bader charges", "method": {"name": "r²SCAN, with Bader's analysis of the density", "program": "our DFT code", "known_error": "In our tests on over 100 crystals, our DFT code's and VASP's mean charges of an element differed by 0.01 e in the median, and by about 0.3 e at most, in perchlorates, where our DFT code's match a calculation with all the electrons."}, "notes": ["A Bader charge is not an oxidation state: in a salt it's usually smaller, and in an alloy it also counts how the atoms share the space.", "Our own script averages the atoms' charges, and gives any maximum of the density on a bond between two like atoms of a non-metal or metalloid to those atoms.", "Electrons between the atoms, as in an electride, count as an atom's unless the density has a maximum there.", "The values leave out spin–orbit coupling."], "structure": {"cell": {"a": 4.851, "c": 12.497}, "sites": [["Ba", "2a", 0, 0, 0], ["Ag", "2a", 0, 0, 0.3802], ["In", "4b", 0, 0.5, 0.2639], ["Pb", "2a", 0, 0, 0.6089]], "relaxed_in": "r²SCAN", "starting_structure": "a guess, made by putting other elements into another crystal's structure, and relaxing or resizing it with learned potentials"}, "values": {"mean_charges_e": {"Ba": 1.28, "Ag": -0.59, "In": 0.01, "Pb": -0.72}, "mean_basin_volumes_Å3": {"Ba": 29.6, "Ag": 26.0, "In": 27.7, "Pb": 36.0}}, "ground_state": {"method": "r²SCAN", "program": "our DFT code", "energy_above_hull_meV_per_atom": 0, "magnetic_order": "none"}, "run_times": {"this_property": ["Our DFT code, r²SCAN single point with Bader charges (5 atoms, 576 k-points): 20 s on 4 vCPUs (Intel Xeon)."]}}